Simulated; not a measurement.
{"material": "amorphous Si₅₈Sr₄₂ oxide", "family": "silicate, aluminate and oxynitride glasses", "design": {"Al": 0, "Mg": 0, "Sr": 42, "La": 0, "Y": 0, "Sc": 0, "Ta": 0, "Ti": 0, "nitrogen": 0}, "nominal_atomic_percent": {"Si": 22.48, "Sr": 16.28, "O": 61.24}, "method": "One small cell of this glass, which a learned potential quenched from the melt. r²SCAN in the DFT code relaxed the atoms without spin, in a cell whose volume the potential had set, and HSE06 was run on the result. A gap lies between a cell's highest filled and lowest empty levels at Γ, so tail and defect states count. The formation energy is from the elements' crystals and O₂ and N₂ molecules, with no correction. The quench is many orders of magnitude faster than any real melt's, and the glass has no hydrogen or pores, so a deposited film may be denser or lighter. This composition may crystallise or unmix when it is really melted.", "check_against_measurements": "None of these values has been checked against measurements.", "atoms_in_the_cell": {"O": 49, "Si": 18, "Sr": 13}, "shows_crystalline_order": false, "formation_energy_ev_per_atom": -3.099, "r2scan_gap_ev": 4.07, "hse06_gap_ev": 5.116, "relaxation": {"converged": true, "steps": 7, "energy_change_ev": -0.129, "largest_force_left_ev_per_angstrom": 0.059}, "structure_from_the_learned_potential": {"cubic_cell_side_angstrom": 10.67, "positions_angstrom": {"O": [[4.571, 1.391, 6.493], [9.932, 4.619, 3.199], [4.974, 7.86, 10.632], [0.902, 10.499, 0.41], [4.07, 8.049, 2.773], [1.118, 6.57, 3.013], [9.782, 1.086, 9.621], [5.105, 5.539, 6.465], [8.669, 7.965, 3.732], [6.246, 9.039, 4.145], [1.714, 4.139, 2.175], [10.449, 6.306, 8.92], [2.411, 1.123, 4.933], [6.69, 3.76, 5.442], [6.098, 8.458, 8.237], [1.779, 9.906, 3.181], [3.286, 1.534, 1.382], [9.742, 6.181, 5.428], [3.644, 9.396, 8.931], [7.733, 2.103, 3.653], [1.581, 7.393, 10.571], [8.271, 3.185, 9.929], [4.647, 1.958, 3.78], [7.025, 6.107, 10.661], [6.748, 7.808, 1.894], [9.469, 9.099, 10.348], [7.186, 6.408, 5.226], [0.978, 4.49, 5.209], [0.494, 10.002, 8.411], [7.797, 1.414, 6.254], [8.593, 8.501, 6.321], [3.938, 6.896, 8.396], [1.377, 2.809, 7.246], [7.095, 0.887, 9.597], [3.32, 3.491, 5.402], [4.964, 10.505, 2.362], [2.573, 5.298, 7.052], [1.489, 4.657, 9.936], [7.579, 5.053, 7.563], [4.454, 4.205, 8.715], [7.89, 10.155, 2.504], [5.02, 5.653, 1.615], [3.934, 9.729, 4.811], [9.27, 3.473, 5.482], [10.42, 5.726, 0.925], [1.543, 9.54, 5.932], [8.672, 1.619, 1.286], [9.91, 0.69, 3.605], [5.687, 2.473, 1.421]], "Si": [[2.027, 3.925, 6.316], [8.558, 7.303, 5.265], [4.744, 9.296, 3.462], [5.891, 6.807, 0.873], [4.743, 8.204, 9.026], [8.562, 0.948, 2.79], [10.488, 10.257, 9.879], [3.838, 1.952, 5.17], [6.701, 5.223, 6.246], [0.73, 6.046, 10.245], [8.353, 1.586, 10.28], [4.081, 5.409, 7.742], [0.557, 5.254, 2.3], [7.399, 8.72, 3.018], [2.315, 10.132, 4.665], [7.861, 2.628, 5.21], [10.11, 4.715, 4.823], [4.693, 1.492, 2.185]], "Sr": [[7.453, 4.087, 1.382], [1.569, 7.837, 7.93], [9.957, 10.578, 6.185], [6.225, 10.088, 6.524], [3.404, 5.859, 3.512], [8.219, 7.408, 8.982], [10.086, 3.897, 8.456], [2.502, 0.643, 7.837], [0.011, 8.501, 1.903], [3.549, 3.913, 0.363], [3.074, 9.407, 0.802], [6.359, 2.757, 8.22], [1.085, 1.573, 2.229]]}}, "structure_relaxed_by_dft": {"cubic_cell_side_angstrom": 10.67, "positions_angstrom": {"O": [[4.555, 1.376, 6.474], [9.955, 4.636, 3.186], [5.002, 7.848, 10.593], [0.937, 10.493, 0.383], [4.054, 8.071, 2.774], [1.133, 6.607, 3.057], [9.796, 1.113, 9.645], [5.104, 5.52, 6.497], [8.636, 7.956, 3.723], [6.232, 9.042, 4.133], [1.748, 4.193, 2.182], [10.453, 6.334, 8.954], [2.39, 1.125, 4.904], [6.664, 3.751, 5.424], [6.074, 8.388, 8.164], [1.791, 9.907, 3.145], [3.298, 1.561, 1.36], [9.715, 6.168, 5.403], [3.643, 9.358, 8.885], [7.697, 2.075, 3.647], [1.599, 7.42, 10.568], [8.29, 3.195, 9.992], [4.626, 1.965, 3.761], [7.045, 6.086, 10.663], [6.754, 7.816, 1.872], [9.481, 9.121, 10.344], [7.163, 6.4, 5.238], [0.947, 4.467, 5.241], [0.473, 10.018, 8.392], [7.794, 1.418, 6.258], [8.611, 8.474, 6.32], [3.91, 6.837, 8.437], [1.394, 2.794, 7.278], [7.118, 0.889, 9.643], [3.297, 3.476, 5.396], [4.95, 10.517, 2.356], [2.559, 5.266, 7.06], [1.489, 4.678, 9.95], [7.576, 5.019, 7.557], [4.431, 4.162, 8.718], [7.893, 10.159, 2.493], [5.035, 5.668, 1.616], [3.929, 9.751, 4.808], [9.228, 3.473, 5.418], [10.461, 5.781, 0.948], [1.535, 9.555, 5.913], [8.731, 1.609, 1.314], [9.905, 0.687, 3.632], [5.718, 2.474, 1.416]], "Si": [[2.016, 3.9, 6.322], [8.537, 7.29, 5.25], [4.733, 9.312, 3.452], [5.906, 6.803, 0.852], [4.738, 8.163, 8.989], [8.571, 0.943, 2.799], [10.496, 10.274, 9.876], [3.824, 1.943, 5.152], [6.692, 5.203, 6.253], [0.751, 6.076, 10.256], [8.366, 1.595, 10.313], [4.061, 5.369, 7.756], [0.584, 5.3, 2.319], [7.379, 8.727, 3.002], [2.306, 10.139, 4.634], [7.825, 2.618, 5.192], [10.094, 4.705, 4.806], [4.7, 1.508, 2.161]], "Sr": [[7.463, 4.112, 1.447], [1.554, 7.843, 7.941], [9.947, 10.567, 6.16], [6.166, 10.083, 6.513], [3.426, 5.877, 3.515], [8.226, 7.418, 8.999], [10.142, 3.896, 8.566], [2.498, 0.625, 7.842], [0.012, 8.502, 1.857], [3.546, 3.958, 0.372], [3.101, 9.383, 0.779], [6.408, 2.785, 8.3], [1.097, 1.578, 2.233]]}}, "run_times": ["a learned potential's quench at 7 K/ps in LAMMPS, 4 melts to a run, 4 runs (400 atoms): 2,784 to 5,214 s each on 4 vCPUs (AMD EPYC).", "a learned potential's quench of 6 small cells in LAMMPS (80 atoms): 303 s on 4 vCPUs (AMD EPYC).", "r²SCAN relaxation, 6 runs (80 atoms): 40 to 64 s each on 16 vCPUs (Intel Xeon).", "r²SCAN single point, 6 runs (80 atoms): 7 to 14 s each on 16 vCPUs (Intel Xeon).", "HSE06 single point, 6 runs (80 atoms): 21 to 28 s each on 16 vCPUs (Intel Xeon)."]}